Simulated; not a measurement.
{"formula": "Fr4BeBi2", "space_group": "R-3m", "property": "band gap", "method": {"name": "HSE06, without phonons or spin–orbit coupling, but for the values that name the coupling", "program": "dft", "known_error": "In our tests on 56 compounds of Tl, Pb or Bi, HSE06 without spin–orbit coupling missed the measured gap by 0.5 eV on average, and was usually too wide."}, "notes": ["The change that spin–orbit coupling makes to the gap is from HSE06 made self-consistent with it.", "In our tests on 16 gaps under 4 eV, HSE06 with the coupling was 0.2 eV narrower than measured on average, and it can be 1 eV narrower in an ionic crystal.", "Coordinates of k are in the reciprocal axes of the conventional cell.", "The remaining notes are on the crystal's structure and ground state.", "Nearly all the compounds of Fr from which the hull is built are copies of like elements' compounds, so a missing competing phase is likelier than usual.", "The ground state's two gaps alone don't show whether spin–orbit coupling has inverted the bands."], "caution": "Some of these results are doubtful; see the notes after them.", "values": {"band_gap_eV": 0.76, "gap_type": "indirect", "valence_top_at": "zone-boundary point k = (0.5, 0, 0.5)", "conduction_bottom_at": "Γ", "least_direct_gap_eV": 1.01, "least_direct_gap_at": "Γ", "band_gap_with_spin_orbit_eV": 0.5, "gap_type_with_spin_orbit": "direct, or nearly so", "least_direct_gap_with_spin_orbit_eV": 0.5}, "structure": {"cell": {"a": 6.574, "c": 29.988}, "sites": [["Fr", "6c", 0, 0, 0.2085], ["Fr", "6c", 0, 0, 0.3641], ["Be", "3a", 0, 0, 0], ["Bi", "6c", 0, 0, 0.0782]], "relaxed_in": "r²SCAN+rVV10", "starting_structure": "a guess, made by putting other elements into a structure that a learned potential had relaxed, and scaling its cell"}, "ground_state": {"method": "r²SCAN+rVV10", "program": "dft", "energy_above_hull_meV_per_atom": 37, "band_gap_eV": 0.54, "band_gap_with_spin_orbit_eV": 0.35, "magnetic_order": "none"}, "notes_on_the_results": {"notes": ["In so narrow a gap the coupling may have inverted the bands, which this calculation doesn't check."]}, "run_times": {"this_property": ["HSE06 single point with band energies (7 atoms, 49 k-points, bands at 3 k-points): 20 s on 32 vCPUs (Intel Xeon).", "HSE06 single point with band energies (7 atoms, 25 k-points, bands at 3 k-points): 13 s on 16 vCPUs (Intel Xeon).", "HSE06+SOC single point with band energies (7 atoms, 25 k-points, bands at 2 k-points): 48 min on 32 vCPUs (Intel Xeon).", "Together these used 26 vCPU-hours."]}}